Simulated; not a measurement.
{"material": "R-3m SnSb₂Te₄(0001) on Pm-3m TlCl(110)", "family": "junctions of semiconductors and insulators", "design": {"substrate": "TlCl", "film": "SnSb2Te4", "fit": 1}, "method": "One abrupt interface between two stoichiometric slabs in vacuum, at 0 K, with the film strained to the substrate. Indices are on the axes of each space group's standard setting. Each crystal was relaxed beforehand in r²SCAN+rVV10 in VASP. The learned potential PET-MAD ranked its faces and endings, and with D3 chose the arrangement, and but for magnetic metals and some other magnets set the film's thinning and inner displacements and each slab's far face, which DFT holds as they are. r²SCAN+rVV10 in our DFT code (PAW, 480 eV, dipole correction) relaxed up to 6 Å on each side of the interface, and the same atoms of each slab alone, for up to three pairs of endings. The values are those of the pair with the highest work of separation less the cost of its two cuts, which is the potential's less what the bare slabs gain in DFT. Band edges are those of the unstrained bulk crystals in HSE06, plus any spin–orbit shift, lined up by the atoms' potentials in each slab's middle, and followed to the interface along any field there. The spin–orbit shifts of TlCl and SnSb₂Te₄ are HSE06's own, on that build. They're how far the whole zone's edges move, against the mean potential, when the coupling is turned on.", "check_against_measurements": {"summary": "The valence offsets were compared with published measurements on 103 pairs, whatever face was measured, and the conduction offsets on 40, many of them derived from measured gaps. They were 0.91 and 0.93 eV off (root mean square). Half of the valence offsets were within 0.38 eV, but 19 missed by over 1 eV, and the worst by 3.9 eV. Sorted afterwards, those with a face that is said to be made neutral by a partly filled plane, or with a warning of a field, did no better than predicting no change, and those with a gap of over 6 eV were about 1.2 eV off. The work and the dipole are unchecked. About a fifth of the library was added after this comparison: most of its magnets, ordered alloys and semimetals, every crystal of over 24 atoms, and those with Pr, Nd or a noble gas.", "properties": {"valence offset": {"bar": "missed, with a mean error in a change of 0.92 eV, against a bar of 0.35 and 1.76 for predicting no change", "least_change_taken_as_resolved": "0.95 eV"}, "conduction offset": {"bar": "missed, with a mean error in a change of 0.70 eV, against a bar of 0.35 and 1.42 for predicting no change", "least_change_taken_as_resolved": "0.95 eV"}}}, "known_limit": "Our DFT code often warns that a k-mesh, which is shifted off Γ, lacks the crystal's symmetry. For 107 bulk crystals with that warning, the HSE06 gaps were within 0.1 eV of VASP's. Its effect on the slabs is untested.", "warnings": ["Nothing tests how far the two crystals would react in time, or whether this interface could be grown. Other faces, endings or oxygen contents can give very different values."], "caution": "Some of these results are doubtful; see the notes after them.", "substrate": {"formula": "TlCl", "space_group": "Pm-3m", "lattice_lengths_A": [3.796, 3.796, 3.796], "face": "(110)", "cells_in_the_ending": 1, "outer_planes_before_relaxing": "TlCl, TlCl at 2.7 Å", "on_the_relaxed_bare_face": "each element's outermost atom lies at a depth of 0.0 Å for Tl and 0.0 Å for Cl", "hse06_gap_eV": 2.22, "r2scan_rvv10_gap_without_spin_orbit_coupling_eV": 2.37, "spin_orbit_coupling_included": true, "bare_ionisation_energy_eV": 6.01, "bare_electron_affinity_eV": 3.79}, "film": {"formula": "SnSb2Te4", "space_group": "R-3m", "lattice_lengths_A": [4.333, 4.333, 42.31], "face": "(0001)", "cells_in_the_ending": 1, "outer_planes_before_relaxing": "Te, Sb at 1.7 Å", "on_the_relaxed_bare_face": "each element's outermost atom lies at a depth of 0.0 Å for Te, 1.7 Å for Sb and 5.5 Å for Sn", "note": "The lattice lengths are the unstrained crystal's, and the bare levels the strained film's.", "hse06_gap_eV": 0.19, "r2scan_rvv10_gap_without_spin_orbit_coupling_eV": 0.43, "spin_orbit_coupling_included": true, "bare_ionisation_energy_eV": 4.76, "bare_electron_affinity_eV": 4.56}, "fit": "5 cells of SnSb₂Te₄(0001) on 4 of TlCl(110), with [10-10] along [001], in 81.5 Å² and 126 atoms; the film is strained by +1.2% and −0.9% in the plane and −0.2% along its normal", "values": {"valence_offset_eV": 1.09, "conduction_offset_eV": -0.93, "work_of_separation_J_per_m2": 0.29, "shortest_distance_across_A": 3.49, "interface_dipole_eV": -0.16, "alignment": "straddling (type I), with the lower conduction edge in SnSb₂Te₄ and the higher valence edge in SnSb₂Te₄"}, "standard_errors": {}, "definitions": {"valence_offset_eV": "The film's valence edge less the substrate's.", "conduction_offset_eV": "The film's conduction edge less the substrate's.", "work_of_separation_J_per_m2": "The energy to part the interface into two relaxed slabs, with the film still strained.", "shortest_distance_across_A": "The shortest distance between an atom of the substrate and one of the film.", "interface_dipole_eV": "How far joining raises the film's levels against the substrate's, from where a common vacuum level puts them."}, "search": ["the learned potential PET-MAD, with D3's dispersion, relaxed 32 placings, and has a work of separation of 0.28 J/m² for this one", "TlCl ends, before relaxing and in one cell of its face, in TlCl, TlCl at 2.7 Å", "SnSb₂Te₄ ends, before relaxing and in one cell of its face, in Te, Sb at 1.7 Å"], "other_endings": [], "bonding": "shortest distance across 3.49 Å (Te–Tl, the film's atom first); contacts within 1.17 times their covalent radii and 0.7 Å of both atoms' shortest: none", "structure": {"cell_A": [[-7.592, 0.0, 0.0], [-3.796, -10.737, 0.0], [0.0, 0.0, 60.48]], "symbols": "Tl Cl Tl Cl Tl Cl Tl Cl Tl Cl Tl Cl Tl Cl Tl Cl Tl Cl Tl Cl Tl Cl Tl Cl Tl Cl Tl Cl Tl Cl Tl Cl Tl Cl Tl Cl Tl Cl Tl Cl Tl Cl Tl Cl Tl Cl Tl Cl Tl Cl Tl Cl Tl Cl Tl Cl Te Sb Te Sn Te Sb Te Te Sb Te Sn Te Sb Te Te Sb Te Sn Te Sb Te Te Sb Te Sn Te Sb Te Te Sb Te Sn Te Sb Te Te Sb Te Sn Te Sb Te Te Sb Te Sn Te Sb Te Te Sb Te Sn Te Sb Te Te Sb Te Sn Te Sb Te Te Sb Te Sn Te Sb Te", "substrate_atoms": 56, "positions_from_the_learned_potential_A": [[-7.6, -5.37, 7.91], [-5.7, -2.68, 7.98], [-7.59, -2.68, 10.6], [-5.7, -5.37, 10.54], [-7.59, -5.37, 13.35], [-5.69, -2.68, 13.35], [-7.59, -2.68, 16.03], [-5.69, -5.37, 16.03], [-7.59, -5.37, 18.72], [-5.69, -2.68, 18.72], [-7.6, -2.73, 21.51], [-5.67, -5.37, 21.44], [-7.54, -5.59, 24.03], [-5.73, -2.66, 24.07], [-3.81, -5.37, 7.91], [-1.91, -2.68, 7.98], [-3.79, -2.68, 10.6], [-1.9, -5.37, 10.54], [-3.8, -5.37, 13.35], [-1.9, -2.68, 13.35], [-3.8, -2.68, 16.03], [-1.9, -5.37, 16.03], [-3.8, -5.37, 18.72], [-1.9, -2.68, 18.72], [-3.8, -2.64, 21.41], [-9.48, -5.36, 21.44], [-3.74, -5.15, 24.2], [-1.86, -2.63, 24.1], [-3.81, -0.0, 7.91], [-5.7, -8.05, 7.98], [-7.59, -8.05, 10.6], [-5.7, -10.74, 10.54], [-3.8, 0.0, 13.35], [-5.69, -8.05, 13.35], [-7.59, -8.05, 16.03], [-1.9, 0.0, 16.03], [-3.8, 0.0, 18.72], [-5.69, -8.05, 18.72], [-7.59, -8.13, 21.44], [-5.71, -10.73, 21.43], [-3.77, -0.07, 24.27], [-5.68, -8.08, 24.1], [-0.01, -0.0, 7.91], [-9.5, -8.05, 7.98], [-3.79, -8.05, 10.6], [-9.49, -10.74, 10.54], [0.0, 0.0, 13.35], [-9.49, -8.05, 13.35], [-3.8, -8.05, 16.03], [-5.69, 0.0, 16.03], [0.0, 0.0, 18.72], [-9.49, -8.05, 18.72], [-3.79, -7.98, 21.5], [-9.45, -10.73, 21.42], [-11.36, -10.68, 23.96], [-9.5, -8.04, 24.08], [-5.42, -8.84, 52.57], [-4.14, -6.69, 50.91], [-6.65, -6.7, 48.92], [-5.36, -8.85, 47.05], [-4.09, -6.7, 45.17], [-6.61, -6.7, 43.2], [-5.33, -8.85, 41.55], [-4.11, -6.7, 38.48], [-6.64, -6.7, 36.82], [-5.36, -8.85, 34.85], [-4.09, -6.7, 32.97], [-6.59, -6.69, 31.1], [-5.35, -8.86, 29.13], [-7.81, -8.84, 27.45], [-5.42, -0.25, 52.57], [-7.94, -8.84, 50.91], [-10.45, -8.85, 48.92], [-5.36, -0.26, 47.05], [-7.88, -8.85, 45.17], [-10.4, -8.85, 43.2], [-5.33, -0.26, 41.55], [-7.91, -8.85, 38.48], [-10.43, -8.85, 36.82], [-5.36, -0.26, 34.85], [-7.89, -8.85, 32.97], [-10.39, -8.85, 31.11], [-5.3, -0.25, 29.12], [-0.26, -0.27, 27.48], [-5.42, -4.55, 52.57], [-4.14, -2.4, 50.91], [-6.65, -2.4, 48.92], [-5.36, -4.55, 47.05], [-4.09, -2.41, 45.17], [-6.61, -2.4, 43.2], [-5.33, -4.55, 41.55], [-4.11, -2.41, 38.48], [-6.64, -2.41, 36.82], [-5.36, -4.55, 34.85], [-4.09, -2.41, 32.97], [-6.59, -2.4, 31.12], [-5.32, -4.56, 29.12], [-7.85, -4.55, 27.46], [-1.62, -2.4, 52.57], [-0.34, -0.25, 50.91], [-2.86, -0.26, 48.92], [-1.56, -2.41, 47.05], [-0.29, -0.26, 45.17], [-2.81, -0.26, 43.2], [-1.54, -2.41, 41.55], [-0.32, -0.26, 38.48], [-2.84, -0.26, 36.82], [-1.57, -2.41, 34.85], [-0.3, -0.26, 32.97], [-2.8, -0.26, 31.1], [-1.56, -2.41, 29.12], [-4.01, -2.4, 27.44], [-9.22, -6.7, 52.57], [-7.94, -4.55, 50.91], [-2.86, -4.55, 48.92], [-9.16, -6.7, 47.05], [-7.88, -4.55, 45.17], [-2.81, -4.55, 43.2], [-9.13, -6.7, 41.55], [-7.91, -4.55, 38.48], [-2.84, -4.55, 36.82], [-9.16, -6.7, 34.85], [-7.89, -4.55, 32.97], [-2.81, -4.56, 31.09], [-9.13, -6.69, 29.13], [-4.04, -6.71, 27.47]], "relaxed_positions_A": [[-7.6, -5.37, 7.91], [-5.7, -2.68, 7.98], [-7.59, -2.68, 10.6], [-5.7, -5.37, 10.54], [-7.59, -5.37, 13.35], [-5.69, -2.68, 13.35], [-7.59, -2.68, 16.03], [-5.69, -5.37, 16.03], [-7.59, -5.37, 18.72], [-5.69, -2.68, 18.72], [-7.6, -2.72, 21.51], [-5.67, -5.37, 21.46], [-7.55, -5.59, 24.02], [-5.71, -2.66, 24.06], [-3.81, -5.37, 7.91], [-1.91, -2.68, 7.98], [-3.79, -2.68, 10.6], [-1.9, -5.37, 10.54], [-3.8, -5.37, 13.35], [-1.9, -2.68, 13.35], [-3.8, -2.68, 16.03], [-1.9, -5.37, 16.03], [-3.8, -5.37, 18.72], [-1.9, -2.68, 18.72], [-3.8, -2.65, 21.39], [-9.49, -5.36, 21.47], [-3.76, -5.14, 24.11], [-1.89, -2.63, 24.09], [-3.81, -0.0, 7.91], [-5.7, -8.05, 7.98], [-7.59, -8.05, 10.6], [-5.7, -10.74, 10.54], [-3.8, 0.0, 13.35], [-5.69, -8.05, 13.35], [-7.59, -8.05, 16.03], [-1.9, 0.0, 16.03], [-3.8, 0.0, 18.72], [-5.69, -8.05, 18.72], [-7.59, -8.12, 21.43], [-5.72, -10.74, 21.46], [-3.78, -0.08, 24.12], [-5.71, -8.11, 24.09], [-0.01, -0.0, 7.91], [-9.5, -8.05, 7.98], [-3.79, -8.05, 10.6], [-9.49, -10.74, 10.54], [0.0, 0.0, 13.35], [-9.49, -8.05, 13.35], [-3.8, -8.05, 16.03], [-5.69, 0.0, 16.03], [0.0, 0.0, 18.72], [-9.49, -8.05, 18.72], [-3.8, -7.99, 21.49], [-9.45, -10.74, 21.45], [-11.36, -10.67, 23.96], [-9.51, -8.04, 24.07], [-5.41, -8.85, 52.51], [-4.13, -6.7, 50.84], [-6.64, -6.7, 48.86], [-5.35, -8.85, 46.99], [-4.08, -6.7, 45.11], [-6.6, -6.7, 43.14], [-5.32, -8.85, 41.49], [-4.1, -6.7, 38.41], [-6.63, -6.7, 36.76], [-5.35, -8.85, 34.79], [-4.08, -6.7, 32.91], [-6.59, -6.7, 31.02], [-5.34, -8.85, 29.05], [-7.82, -8.86, 27.38], [-5.41, -0.26, 52.51], [-7.93, -8.84, 50.84], [-10.44, -8.85, 48.86], [-5.35, -0.26, 46.99], [-7.88, -8.85, 45.11], [-10.4, -8.85, 43.14], [-5.32, -0.26, 41.49], [-7.9, -8.85, 38.41], [-10.42, -8.85, 36.76], [-5.35, -0.26, 34.79], [-7.88, -8.85, 32.91], [-10.38, -8.85, 31.03], [-5.3, -0.25, 29.06], [-0.25, -0.26, 27.42], [-5.41, -4.55, 52.51], [-4.13, -2.4, 50.84], [-6.64, -2.41, 48.86], [-5.35, -4.55, 46.99], [-4.08, -2.41, 45.11], [-6.6, -2.41, 43.14], [-5.32, -4.56, 41.49], [-4.1, -2.41, 38.41], [-6.63, -2.41, 36.76], [-5.35, -4.55, 34.79], [-4.08, -2.41, 32.91], [-6.58, -2.41, 31.04], [-5.3, -4.55, 29.05], [-7.84, -4.54, 27.4], [-1.62, -2.4, 52.51], [-0.33, -0.25, 50.84], [-2.85, -0.26, 48.86], [-1.55, -2.41, 46.99], [-0.28, -0.26, 45.11], [-2.8, -0.26, 43.14], [-1.53, -2.41, 41.49], [-0.31, -0.26, 38.41], [-2.83, -0.26, 36.76], [-1.56, -2.41, 34.79], [-0.29, -0.26, 32.91], [-2.8, -0.26, 31.02], [-1.56, -2.4, 29.05], [-4.02, -2.4, 27.38], [-9.21, -6.7, 52.51], [-7.93, -4.55, 50.84], [-2.85, -4.55, 48.86], [-9.15, -6.7, 46.99], [-7.88, -4.55, 45.11], [-2.8, -4.55, 43.14], [-9.12, -6.7, 41.49], [-7.9, -4.55, 38.41], [-2.83, -4.56, 36.76], [-9.15, -6.7, 34.79], [-7.88, -4.55, 32.91], [-2.79, -4.56, 31.01], [-9.12, -6.69, 29.04], [-4.04, -6.7, 27.39]], "largest_force_eV_per_A": 0.047}, "notes_on_the_results": {"warnings": ["Spin–orbit coupling may close or invert SnSb₂Te₄'s gap, so its edges may be out by a few tenths of an eV.", "The comparison with measurements had no search of the whole zone, and took every spin–orbit shift from r²SCAN, so it doesn't test how the edges of TlCl and SnSb₂Te₄ are found here."]}, "run_times": ["structure search with the learned potential PET-MAD and D3 (126 atoms): 160 s on 16 vCPUs (AMD EPYC).", "r²SCAN+rVV10 potentials and edges of a bulk crystal in our DFT code, 2 runs (2 to 7 atoms): 4 to 6 s each on 16 vCPUs (AMD EPYC).", "HSE06 band edges of a bulk crystal in our DFT code, 2 runs (2 to 7 atoms): 4 to 11 s each on 16 vCPUs (AMD EPYC).", "r²SCAN+rVV10 relaxation of a slab in our DFT code, 3 runs (56 to 126 atoms): 39 to 451 s each on 16 vCPUs (Intel Xeon).", "r²SCAN+rVV10 single point of a slab in our DFT code, 3 runs (56 to 126 atoms): 35 to 201 s each on 16 vCPUs (Intel Xeon).", "HSE06 band edges of TlCl, at listed points and over the zone, in our DFT code (2 atoms): 6 s on 16 vCPUs (AMD EPYC).", "HSE06 band edges of TlCl over the zone, without and with spin–orbit coupling, each started from r²SCAN, in our DFT code (2 atoms): 19 s on 16 vCPUs (Intel Xeon).", "HSE06 band edges of SnSb₂Te₄, at listed points and over the zone, in our DFT code (7 atoms): 21 s on 16 vCPUs (AMD EPYC).", "HSE06 band edges of SnSb₂Te₄ over the zone, without and with spin–orbit coupling, each started from r²SCAN, in our DFT code (7 atoms): 97 s on 16 vCPUs (Intel Xeon)."]}